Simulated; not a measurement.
{"series": "Adsorption of O on NHx-ended nitrides", "what_changes": "the nitride", "about": "These values are gathered from the members' own records, and the series may have further members that aren't given here. A pair of members is compared in the methods that have both. The methods disagree on it if two put it in opposite orders, each by more than any stated margin, and it's otherwise too close to tell if one is within that margin. Signs are counted likewise. A percentage is null where the mean size is within the margin. Agreement between methods doesn't show that they're right.", "quantities": [{"quantity": "adsorption energy, in eV", "methods_and_checks": ["Plane-wave PAW DFT, with one adsorbate in a periodic slab's cell. A learned potential proposed the poses, r²SCAN+rVV10 relaxed the best, and the other functionals took its lowest structure, which they relaxed again on metals and left as it was elsewhere, so another form may be lower in them. Each value is for the lowest structure found in which the adsorbate stays whole, counted from the clean slab and the free adsorbate, and is negative for binding. A member that reacted in every start, or in effect in its lowest structure, is missing. Reactions weren't searched for and no barrier was calculated, so a member with no remark on a lower product may be only metastable too. Members can also differ in their cell, as each one's coverage shows, and unlike surfaces in their slab's thickness and in how fully they're ended."], "members": [{"member": "β-Si₃N₄(0001) with 6.0 NH₂ and 6.0 NH per nm²", "note": "0.7 per nm²; O bonded to the surface's N at 1.40 Å, hydrogen-bonded; the search also met a lower product of a reaction, at -3.13 eV in r²SCAN+rVV10; its class is unchecked against measurements", "r²SCAN+rVV10": -2.35, "rev-vdW-DF2": -2.74, "RPBE-D3": -2.43, "HSE06-D3": -2.25, "ωB97M-V": -2.23}, {"member": "TiN(111), with a full layer of NH in the places of the next N", "note": "1.1 per nm²; O bonded to the surface's Ti at 1.64 Å, with 3 Ti–N bonds of the slab opened; its class is unchecked against measurements", "r²SCAN+rVV10": -5.1, "rev-vdW-DF2": -5.11, "vdW-DF2": -5.72, "RPBE": -5.08}, {"member": "GaN(0001), with NH₂ on three in four of the top Ga atoms and NH₃ on the rest", "note": "1.0 per nm²; O bonded to the surface's N at 1.41 Å, hydrogen-bonded; its class is unchecked against measurements", "r²SCAN+rVV10": -2.83, "rev-vdW-DF2": -3.2, "RPBE-D3": -2.9, "HSE06-D3": -2.75, "ωB97M-V": -2.66}, {"member": "θ-TaN(0001), with a full layer of NH in the places of the next N", "note": "1.1 per nm²; O bonded to the surface's Ta at 1.73 Å, with 3 Ta–N bonds of the slab opened; its class is unchecked against measurements; its own record has a doubt", "r²SCAN+rVV10": -5.41, "rev-vdW-DF2": -5.2, "vdW-DF2": -6.14, "RPBE": -5.21}], "agreement": {"margin": 0.05, "all methods": {"on_each_member's_sign": {"agree": 4, "disagree": 0}, "on_each_pair's_order": {"agree": 6, "disagree": 0}}, "rev-vdW-DF2 against r²SCAN+rVV10": {"on_each_member's_sign": {"agree": 4, "disagree": 0}, "on_each_pair's_order": {"agree": 6, "disagree": 0}, "mean_difference": -0.14, "mean_absolute_difference_as_percent_of_the_mean_size": 6.2, "mean_absolute_difference_in_changes_between_members_as_percent_of_their_mean_size": 18.9}, "RPBE-D3 against r²SCAN+rVV10": {"on_each_member's_sign": {"agree": 2, "disagree": 0}, "on_each_pair's_order": {"agree": 1, "disagree": 0}, "mean_difference": -0.075, "mean_absolute_difference_as_percent_of_the_mean_size": 2.9, "mean_absolute_difference_in_changes_between_members_as_percent_of_their_mean_size": 2.1}, "HSE06-D3 against r²SCAN+rVV10": {"on_each_member's_sign": {"agree": 2, "disagree": 0}, "on_each_pair's_order": {"agree": 1, "disagree": 0}, "mean_difference": 0.09, "mean_absolute_difference_as_percent_of_the_mean_size": 3.5, "mean_absolute_difference_in_changes_between_members_as_percent_of_their_mean_size": 4.2}, "ωB97M-V against r²SCAN+rVV10": {"on_each_member's_sign": {"agree": 2, "disagree": 0}, "on_each_pair's_order": {"agree": 1, "disagree": 0}, "mean_difference": 0.145, "mean_absolute_difference_as_percent_of_the_mean_size": 5.6, "mean_absolute_difference_in_changes_between_members_as_percent_of_their_mean_size": 10.4}, "vdW-DF2 against r²SCAN+rVV10": {"on_each_member's_sign": {"agree": 2, "disagree": 0}, "on_each_pair's_order": {"agree": 1, "disagree": 0}, "mean_difference": -0.675, "mean_absolute_difference_as_percent_of_the_mean_size": 12.8, "mean_absolute_difference_in_changes_between_members_as_percent_of_their_mean_size": 35.5}, "RPBE against r²SCAN+rVV10": {"on_each_member's_sign": {"agree": 2, "disagree": 0}, "on_each_pair's_order": {"agree": 1, "disagree": 0}, "mean_difference": 0.11, "mean_absolute_difference_as_percent_of_the_mean_size": 2.1, "mean_absolute_difference_in_changes_between_members_as_percent_of_their_mean_size": 58.1}}}]}